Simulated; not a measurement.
{"series": "Paramagnetic pairs with Hf on a site of In in bixbyite In₂O₃, at the charge +1", "what_changes": "its partner (a small v is a vacancy)", "about": "These values are gathered from the members' own records, and the series may have further members that aren't given here. A pair of members is compared in the methods that have both. The methods disagree on it if two put it in opposite orders, each by more than any stated margin, and it's otherwise too close to tell if one is within that margin. Signs are counted likewise. A percentage is null where the mean size is within the margin. Agreement between methods doesn't show that they're right.", "quantities": [{"quantity": "the principal hyperfine coupling of ¹¹⁵In, for the shell and along the axis where it's largest in HSE06, in MHz", "methods_and_checks": ["These are calculated by DFT in VASP, in HSE06, a dielectric-dependent PBE0, r²SCAN and PBEsol, all at HSE06's static structure, with no spin–orbit coupling. Even in the hybrids, a small isotropic part can be off by tens of per cent or more for that reason, as each record's tests on radicals show. Each cell has one k-point. For the same spin density a coupling goes as 1/S. Against measured couplings, HSE06's median error in size was 7% for nuclei other than transition-metal guests' own, which passed our check, and 39% for those, which missed it: d³ and d⁵ ions were too small, and the d⁷ and d⁸ ions of Co, Ni and Cu too large."], "members": [{"member": "F_i, S = 1/2", "note": "on site 2 of In's 2 kinds (6 O at a mean 2.19 Å in the crystal); perhaps not the lowest state", "HSE06": -94.5, "DD-PBE0": -93.2, "r²SCAN": -96.7, "PBEsol": -92.8}, {"member": "Mg_In, S = 1/2", "note": "on site 1 of In's 2 kinds (6 O at a mean 2.18 Å in the crystal) and site 2 of In's 2 kinds (6 O at a mean 2.19 Å in the crystal)", "HSE06": -218.0, "DD-PBE0": -213.0, "r²SCAN": -203.0, "PBEsol": -123.0}, {"member": "Zn_In, S = 1/2", "note": "on site 2 of In's 2 kinds (6 O at a mean 2.19 Å in the crystal) and site 2 of In's 2 kinds (6 O at a mean 2.19 Å in the crystal); perhaps not the lowest state", "HSE06": -185.0, "DD-PBE0": -179.0, "r²SCAN": -145.0, "PBEsol": -99.3}], "agreement": {"margin": 1.0, "all methods": {"on_each_member's_sign": {"agree": 3, "disagree": 0}, "on_each_pair's_order": {"agree": 3, "disagree": 0}}, "DD-PBE0 against HSE06": {"on_each_member's_sign": {"agree": 3, "disagree": 0}, "on_each_pair's_order": {"agree": 3, "disagree": 0}, "mean_difference": 4.1, "mean_absolute_difference_as_percent_of_the_mean_size": 2.5, "mean_absolute_difference_in_changes_between_members_as_percent_of_their_mean_size": 3.8}, "r²SCAN against HSE06": {"on_each_member's_sign": {"agree": 3, "disagree": 0}, "on_each_pair's_order": {"agree": 3, "disagree": 0}, "mean_difference": 17.6, "mean_absolute_difference_as_percent_of_the_mean_size": 11.5, "mean_absolute_difference_in_changes_between_members_as_percent_of_their_mean_size": 34.2}, "PBEsol against HSE06": {"on_each_member's_sign": {"agree": 3, "disagree": 0}, "on_each_pair's_order": {"agree": 3, "disagree": 0}, "mean_difference": 60.8, "mean_absolute_difference_as_percent_of_the_mean_size": 36.7, "mean_absolute_difference_in_changes_between_members_as_percent_of_their_mean_size": 75.5}}}, {"quantity": "the principal hyperfine coupling of ¹⁷O, for the shell and along the axis where it's largest in HSE06, in MHz", "methods_and_checks": ["These are calculated by DFT in VASP, in HSE06, a dielectric-dependent PBE0, r²SCAN and PBEsol, all at HSE06's static structure, with no spin–orbit coupling. Even in the hybrids, a small isotropic part can be off by tens of per cent or more for that reason, as each record's tests on radicals show. Each cell has one k-point. For the same spin density a coupling goes as 1/S. Against measured couplings, HSE06's median error in size was 7% for nuclei other than transition-metal guests' own, which passed our check, and 39% for those, which missed it: d³ and d⁵ ions were too small, and the d⁷ and d⁸ ions of Co, Ni and Cu too large."], "members": [{"member": "F_i, S = 1/2", "note": "on site 2 of In's 2 kinds (6 O at a mean 2.19 Å in the crystal); perhaps not the lowest state", "HSE06": -309.0, "DD-PBE0": -306.0, "r²SCAN": -334.0, "PBEsol": -222.0}, {"member": "Mg_In, S = 1/2", "note": "on site 1 of In's 2 kinds (6 O at a mean 2.18 Å in the crystal) and site 2 of In's 2 kinds (6 O at a mean 2.19 Å in the crystal)", "HSE06": -276.0, "DD-PBE0": -273.0, "r²SCAN": -280.0, "PBEsol": -174.0}, {"member": "Zn_In, S = 1/2", "note": "on site 2 of In's 2 kinds (6 O at a mean 2.19 Å in the crystal) and site 2 of In's 2 kinds (6 O at a mean 2.19 Å in the crystal); perhaps not the lowest state", "HSE06": -209.0, "DD-PBE0": -206.0, "r²SCAN": -193.0, "PBEsol": -129.0}], "agreement": {"margin": 1.0, "all methods": {"on_each_member's_sign": {"agree": 3, "disagree": 0}, "on_each_pair's_order": {"agree": 3, "disagree": 0}}, "DD-PBE0 against HSE06": {"on_each_member's_sign": {"agree": 3, "disagree": 0}, "on_each_pair's_order": {"agree": 3, "disagree": 0}, "mean_difference": 3.0, "mean_absolute_difference_as_percent_of_the_mean_size": 1.1, "mean_absolute_difference_in_changes_between_members_as_percent_of_their_mean_size": 0.0}, "r²SCAN against HSE06": {"on_each_member's_sign": {"agree": 3, "disagree": 0}, "on_each_pair's_order": {"agree": 3, "disagree": 0}, "mean_difference": -4.33, "mean_absolute_difference_as_percent_of_the_mean_size": 5.7, "mean_absolute_difference_in_changes_between_members_as_percent_of_their_mean_size": 41.0}, "PBEsol against HSE06": {"on_each_member's_sign": {"agree": 3, "disagree": 0}, "on_each_pair's_order": {"agree": 3, "disagree": 0}, "mean_difference": 89.7, "mean_absolute_difference_as_percent_of_the_mean_size": 33.9, "mean_absolute_difference_in_changes_between_members_as_percent_of_their_mean_size": 22.0}}}]}